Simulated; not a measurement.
{"material": "amorphous Si₄₉Al₄₃Ta₈ oxynitride with 30% N", "family": "silicate, aluminate and oxynitride glasses", "design": {"Al": 43, "Mg": 0, "Sr": 0, "La": 0, "Y": 0, "Sc": 0, "Ta": 8, "Ti": 0, "nitrogen": 30}, "nominal_atomic_percent": {"Si": 18.94, "Al": 16.62, "Ta": 3.09, "O": 42.94, "N": 18.4}, "method": "One small cell of this glass, which a learned potential quenched from the melt. r²SCAN in the DFT code relaxed the atoms without spin, in a cell whose volume the potential had set, and HSE06 was run on the result. A gap lies between a cell's highest filled and lowest empty levels at Γ, so tail and defect states count. The formation energy is from the elements' crystals and O₂ and N₂ molecules, with no correction. The quench is many orders of magnitude faster than any real melt's, and the glass has no hydrogen or pores, so a deposited film may be denser or lighter. This composition may crystallise, unmix or lose nitrogen when it is really melted.", "check_against_measurements": "None of these values has been checked against measurements.", "atoms_in_the_cell": {"Al": 13, "N": 15, "O": 34, "Si": 16, "Ta": 2}, "shows_crystalline_order": false, "formation_energy_ev_per_atom": -2.325, "r2scan_gap_ev": 3.54, "hse06_gap_ev": 4.433, "relaxation": {"converged": true, "steps": 10, "energy_change_ev": -0.119, "largest_force_left_ev_per_angstrom": 0.014}, "structure_from_the_learned_potential": {"cubic_cell_side_angstrom": 10.025, "positions_angstrom": {"Al": [[3.421, 2.096, 7.53], [8.579, 1.095, 6.127], [8.031, 2.754, 1.624], [1.846, 8.511, 4.938], [5.913, 6.411, 0.537], [0.07, 7.027, 7.013], [4.316, 8.99, 6.656], [0.186, 1.229, 3.234], [3.485, 8.455, 9.925], [1.51, 3.393, 1.124], [8.525, 9.748, 1.002], [3.14, 1.321, 1.614], [5.682, 9.48, 1.68]], "N": [[9.396, 1.943, 4.709], [5.275, 8.388, 0.121], [7.016, 1.61, 7.074], [6.059, 8.547, 7.167], [1.279, 5.086, 1.812], [7.616, 9.819, 9.334], [5.266, 5.016, 4.627], [4.965, 1.183, 1.573], [7.413, 8.956, 2.168], [7.256, 2.454, 9.972], [0.583, 5.406, 7.801], [3.702, 7.961, 5.225], [1.797, 2.891, 7.251], [7.055, 6.87, 9.176], [0.358, 3.213, 9.646]], "O": [[6.367, 6.481, 2.287], [8.355, 9.408, 5.797], [3.025, 5.107, 6.366], [6.868, 7.573, 4.528], [8.948, 1.27, 1.918], [1.739, 7.557, 2.623], [2.783, 6.945, 0.35], [4.555, 2.103, 8.859], [9.259, 3.895, 2.73], [0.542, 4.368, 5.253], [3.163, 2.923, 0.793], [5.766, 5.449, 7.203], [5.323, 4.744, 0.339], [1.822, 9.789, 6.2], [8.165, 6.88, 6.761], [0.082, 9.024, 1.048], [1.668, 0.791, 8.644], [4.36, 0.812, 6.48], [3.694, 5.987, 2.692], [8.17, 4.588, 8.173], [4.726, 8.559, 2.828], [2.611, 9.632, 1.116], [3.191, 8.85, 8.175], [6.664, 3.47, 2.506], [0.495, 8.376, 8.081], [1.542, 1.96, 2.297], [9.078, 5.32, 0.433], [4.618, 3.189, 6.604], [0.738, 7.324, 5.471], [5.978, 2.329, 4.695], [7.83, 4.224, 4.806], [1.131, 9.709, 3.487], [8.928, 6.58, 2.796], [9.289, 1.54, 7.859]], "Si": [[1.493, 4.478, 6.648], [9.316, 3.613, 4.516], [4.633, 4.806, 6.188], [7.538, 7.477, 2.898], [9.655, 5.378, 1.958], [2.417, 6.303, 1.781], [9.614, 4.66, 9.014], [0.744, 2.154, 8.369], [6.385, 3.821, 4.084], [5.632, 1.893, 6.213], [7.627, 1.389, 8.67], [1.646, 9.413, 7.742], [6.533, 8.497, 8.905], [1.337, 8.972, 1.998], [7.327, 8.211, 6.051], [7.217, 5.869, 7.85]], "Ta": [[4.749, 7.023, 3.891], [5.284, 2.808, 0.397]]}}, "structure_relaxed_by_dft": {"cubic_cell_side_angstrom": 10.025, "positions_angstrom": {"Al": [[3.431, 2.102, 7.484], [8.58, 1.089, 6.098], [8.021, 2.755, 1.597], [1.836, 8.45, 4.918], [5.889, 6.412, 0.554], [0.038, 7.007, 7.001], [4.306, 8.967, 6.659], [0.188, 1.25, 3.217], [3.495, 8.48, 9.944], [1.527, 3.419, 1.101], [8.545, 9.727, 0.988], [3.155, 1.363, 1.607], [5.674, 9.51, 1.705]], "N": [[9.41, 1.949, 4.697], [5.281, 8.415, 0.135], [7.018, 1.582, 7.052], [6.055, 8.558, 7.174], [1.285, 5.117, 1.806], [7.635, 9.814, 9.33], [5.282, 4.999, 4.626], [4.968, 1.216, 1.575], [7.42, 8.974, 2.165], [7.219, 2.445, 9.948], [0.564, 5.393, 7.8], [3.701, 7.9, 5.245], [1.791, 2.879, 7.248], [7.046, 6.876, 9.202], [0.344, 3.203, 9.643]], "O": [[6.371, 6.49, 2.304], [8.386, 9.388, 5.822], [3.032, 5.101, 6.374], [6.869, 7.6, 4.533], [8.957, 1.278, 1.882], [1.772, 7.591, 2.706], [2.77, 6.989, 0.392], [4.558, 2.061, 8.825], [9.275, 3.897, 2.731], [0.553, 4.371, 5.256], [3.167, 2.948, 0.752], [5.742, 5.455, 7.224], [5.298, 4.753, 0.336], [1.83, 9.735, 6.192], [8.141, 6.878, 6.781], [0.103, 8.998, 1.053], [1.619, 0.759, 8.649], [4.367, 0.808, 6.446], [3.703, 5.981, 2.702], [8.141, 4.589, 8.2], [4.742, 8.562, 2.86], [2.627, 9.653, 1.148], [3.178, 8.845, 8.189], [6.682, 3.485, 2.5], [0.474, 8.349, 8.068], [1.545, 1.991, 2.289], [9.067, 5.313, 0.445], [4.641, 3.182, 6.592], [0.712, 7.291, 5.461], [6.012, 2.296, 4.672], [7.851, 4.223, 4.818], [1.109, 9.731, 3.484], [8.939, 6.608, 2.785], [9.283, 1.541, 7.841]], "Si": [[1.499, 4.481, 6.661], [9.333, 3.621, 4.513], [4.642, 4.804, 6.18], [7.535, 7.495, 2.89], [9.655, 5.39, 1.966], [2.411, 6.344, 1.818], [9.599, 4.654, 9.019], [0.735, 2.138, 8.366], [6.407, 3.812, 4.084], [5.645, 1.884, 6.189], [7.627, 1.37, 8.651], [1.628, 9.382, 7.744], [6.535, 8.504, 8.916], [1.346, 8.99, 2.015], [7.328, 8.211, 6.066], [7.191, 5.87, 7.879]], "Ta": [[4.752, 7.016, 3.893], [5.271, 2.817, 0.355]]}}, "run_times": ["a learned potential's quench at 7 K/ps in LAMMPS, 4 melts to a run, 4 runs (398 to 401 atoms): 4,377 to 4,471 s each on 4 vCPUs (AMD EPYC).", "a learned potential's quench of 6 small cells in LAMMPS (80 atoms): 248 s on 4 vCPUs (AMD EPYC).", "r²SCAN relaxation, 6 runs (78 to 83 atoms): 32 to 71 s each on 16 vCPUs (AMD EPYC, Intel Xeon).", "r²SCAN single point, 6 runs (78 to 83 atoms): 8 to 21 s each on 16 vCPUs (Intel Xeon).", "HSE06 single point, 6 runs (78 to 83 atoms): 16 to 36 s each on 16 vCPUs (AMD EPYC, Intel Xeon)."]}